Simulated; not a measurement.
{"property": "segregation of a dopant, solute or vacancy to a planar fault", "host": "ZnO", "host_structure": "wurtzite", "fault": "prismatic stacking fault on (1 1 -2 0), with a shift of 1/2[1 -1 0 1]", "guest": "Hg on a site of Zn, neutral", "series": ["Guests on sites of Zn at the prismatic stacking fault on (1 1 -2 0), with a shift of 1/2[1 -1 0 1] in wurtzite ZnO"], "definition": "A segregation energy is that of the cell with the guest at a site, less that with it at the reference, 12.2 Å from the fault's middle. A negative one means that the fault binds the guest. The record is for this charge alone, which needn't be the stable one.", "method": "r²SCAN, with plane waves and PAW, in a fixed periodic cell of 240 sites, in which the faults lie 24 Å apart and the guest 10.4 Å from its images. The learned potential PET-MAD, which knows no charge, relaxed 24 starts, with the guest or its neighbours pushed off each site. r²SCAN relaxed every atom, from each ideal site and from a form off it, shaken and without symmetry. The plane waves faded out smoothly about a cutoff of 540 eV, with Gaussian smearing of 0.01 eV, and energies are taken to zero width. The k-mesh was 2×2×1, shifted off Γ. The DFT code's search for lower electronic states ran on each final structure, and included magnetic ones. HSE06 and PBEsol repeated the main sites as single points on r²SCAN's structures, at 510 and 510 eV. The structures were scaled by 0.999 for PBEsol, which brings the pure host to that functional's own volume. There is no spin–orbit coupling, and no vibration or temperature. Neighbours are listed out to 2.40 Å, or to 1.22 times the nearest one's distance if that is more.", "known_errors": "No segregation energy has been checked against a measurement. Wider or longer cells moved ten guests' energies by 0.003 eV (3%) on average, and at most by 0.019. A search with about three times the starts, and harder shakes, changed one of 32 cases drawn at random by over 0.01 eV: an interstitial H, by 0.08. None of those guests had a lone pair.", "segregation_energy_on_the_site_nearest_the_fault's_middle_eV": {"r2SCAN": -0.379, "HSE06": -0.342, "PBEsol": -0.318}, "agreement": "The methods agree on the sign. They span 0.061, or 18% of their mean size.", "sites": [{"height_ang": 0.93, "segregation_energy_eV": {"r2SCAN": -0.379, "HSE06": -0.342, "PBEsol": -0.318}, "r2SCAN": {"without_the_guest": {"neighbours_ang": "1 O at 1.932, 1 O at 1.970, 1 O at 1.975, 1 O at 2.062", "bader_charge_e": 1.28}, "neighbours_ang": "2 O at 2.099, 1 O at 2.360", "move_off_the_site_ang": 0.45, "bader_charge_e": 0.94, "gap_on_a_mesh_that_misses_the_band_edges_eV": 2.03}}, {"height_ang": 2.52, "segregation_energy_eV": {"r2SCAN": 0.111, "HSE06": 0.113, "PBEsol": 0.104}, "r2SCAN": {"without_the_guest": {"neighbours_ang": "1 O at 1.936, 1 O at 1.971, 2 O at 1.976", "bader_charge_e": 1.3}, "neighbours_ang": "1 O at 2.171, 3 O at 2.238", "move_off_the_site_ang": 0.04, "bader_charge_e": 0.93, "gap_on_a_mesh_that_misses_the_band_edges_eV": 1.99}}, {"height_ang": 4.15, "segregation_energy_eV": {"r2SCAN": -0.002}, "r2SCAN": {"without_the_guest": {"neighbours_ang": "2 O at 1.970, 2 O at 1.975", "bader_charge_e": 1.29}, "neighbours_ang": "2 O at 2.226, 2 O at 2.236", "move_off_the_site_ang": 0.02, "bader_charge_e": 0.93, "gap_on_a_mesh_that_misses_the_band_edges_eV": 1.97}}, {"height_ang": -5.77, "segregation_energy_eV": {"r2SCAN": 0.005}, "r2SCAN": {"without_the_guest": {"neighbours_ang": "3 O at 1.970, 1 O at 1.979", "bader_charge_e": 1.29}, "neighbours_ang": "2 O at 2.226, 1 O at 2.230, 1 O at 2.243", "move_off_the_site_ang": 0.02, "bader_charge_e": 0.92, "gap_on_a_mesh_that_misses_the_band_edges_eV": 1.97}}, {"height_ang": 10.62, "segregation_energy_eV": {"r2SCAN": 0.0}, "r2SCAN": {"without_the_guest": {"neighbours_ang": "3 O at 1.971, 1 O at 1.979", "bader_charge_e": 1.29}, "neighbours_ang": "2 O at 2.226, 1 O at 2.231, 1 O at 2.242", "move_off_the_site_ang": 0.02, "bader_charge_e": 0.92, "gap_on_a_mesh_that_misses_the_band_edges_eV": 1.97}}, {"height_ang": 12.24, "role": "the reference", "stands_at_eV": 0.0, "r2SCAN": {"without_the_guest": {"neighbours_ang": "3 O at 1.971, 1 O at 1.979", "bader_charge_e": 1.29}, "neighbours_ang": "2 O at 2.226, 1 O at 2.231, 1 O at 2.242", "move_off_the_site_ang": 0.02, "bader_charge_e": 0.92, "gap_on_a_mesh_that_misses_the_band_edges_eV": 1.96}}], "relaxation_volume_at_the_reference_from_the_cell's_pressure_r2SCAN_ang3": 9.5, "clean_fault_r2SCAN": {"energy_mJ_per_m2": 522, "expansion_along_the_normal_ang": 0.215, "volume_for_each_site_ang3": 11.92}, "perfect_crystal_r2SCAN": {"space_group": "P6_3mc (186)", "unstrained_cell_to_which_the_indices_refer": {"a_ang": 3.236, "b_ang": 3.236, "c_ang": 5.212, "alpha": 90.0, "beta": 90.0, "gamma": 120.0}, "bulk_modulus_at_fixed_shape_and_sites_GPa": 150, "unstrained_gap_eV": 1.26}, "structures_r2SCAN": {"about": "The atoms are those nearest the guest, in Å from it, with z along the fault's normal.", "cell_ang": [[10.423, 0.0, 0.0], [0.0, 11.208, 0.0], [-2.606, 0.0, 24.482]], "at_a_height_of_0.93_ang": ["Hg 0.000 0.000 0.000", "O 0.471 0.645 1.940", "O 0.512 -0.494 -1.976", "O -2.335 -0.322 0.105", "O 0.507 -2.550 0.033", "Zn -0.217 -2.410 -1.743", "O 3.032 -0.370 0.114", "Zn 2.468 0.535 1.746", "Zn -0.230 2.493 1.789", "Zn 2.510 -0.445 -1.804", "O 0.434 3.253 0.134", "Zn -2.839 -0.385 -1.779", "Zn -2.850 0.548 1.734", "Zn 2.432 -2.369 0.104", "Zn -0.247 -0.435 3.411", "Zn -0.230 0.526 -3.447", "Zn -2.794 -2.285 0.137", "Zn -0.202 -3.211 1.680"], "at_the_reference": ["Hg 0.000 0.000 0.000", "O 0.728 1.041 1.828", "O 0.728 1.041 -1.829", "O 0.726 -2.109 0.000", "O -2.242 -0.005 -0.001", "O 3.233 -0.005 0.000", "Zn -2.648 0.951 1.662", "Zn -2.648 0.951 -1.663", "Zn -2.648 -1.923 -0.001", "Zn 2.684 0.942 1.646", "Zn 2.683 0.942 -1.646", "Zn 2.682 -1.903 0.000", "Zn 0.012 2.849 -1.655", "Zn 0.012 2.850 1.654", "Zn 0.010 -2.859 1.653", "Zn 0.010 -2.859 -1.654", "Zn 0.010 -0.008 3.307", "Zn 0.009 -0.009 -3.308"]}, "run_times": ["r²SCAN relaxation of the perfect crystal, in the DFT code (4 atoms): 13 s on 8 vCPUs (AMD EPYC).", "a search of a boundary's structures on the learned potential PET-MAD (60 atoms): 88 s on 16 vCPUs (AMD EPYC).", "r²SCAN relaxation of a fault, with single points of it and of the perfect crystal, in the DFT code (60 atoms): 965 s on 16 vCPUs (Intel Xeon).", "a search of a guest's sites and forms on the learned potential PET-MAD (240 atoms): 171 s on 16 vCPUs (AMD EPYC).", "r²SCAN runs of the wide cell without a guest, in the DFT code, 2 runs (240 atoms): 88 to 194 s each on 16 vCPUs (AMD EPYC, Intel Xeon).", "r²SCAN relaxation and single point of a guest at one site, in the DFT code, 12 runs (240 atoms): 540 to 2,424 s each on 16 vCPUs (AMD EPYC, Intel Xeon).", "HSE06 single points on r²SCAN's structures, in the DFT code (240 atoms): 3,516 s on 32 vCPUs (AMD EPYC 9755).", "PBEsol search for the perfect crystal's volume, in the DFT code (4 atoms): 4 s on 8 vCPUs (AMD EPYC).", "PBEsol single points on r²SCAN's structures, in the DFT code, 3 runs (240 atoms): 213 to 369 s each on 16 vCPUs (AMD EPYC, Intel Xeon)."]}